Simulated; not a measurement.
{"material": "Immm Li₂PdO₂(001) on Pnma InSbS₃(001)", "family": "junctions of semiconductors and insulators", "design": {"substrate": "InSbS3", "film": "Li2PdO2", "fit": 1}, "method": "One abrupt interface between two stoichiometric slabs in vacuum, at 0 K, with the film strained to the substrate. Indices are on the axes of each space group's standard setting. Each crystal was relaxed beforehand in r²SCAN+rVV10 in VASP. The learned potential PET-MAD ranked its faces and endings, and with D3 chose the arrangement, and but for magnetic metals and some other magnets set the film's thinning and inner displacements and each slab's far face, which DFT holds as they are. r²SCAN+rVV10 in our DFT code (PAW, 480 eV, dipole correction) relaxed up to 6 Å on each side of the interface, and the same atoms of each slab alone, for up to three pairs of endings. The values are those of the pair with the highest work of separation less the cost of its two cuts, which is the potential's less what the bare slabs gain in DFT. Band edges are those of the unstrained bulk crystals in HSE06, plus any spin–orbit shift from r²SCAN in VASP, lined up by the atoms' potentials in each slab's middle, and followed to the interface along any field there.", "check_against_measurements": {"summary": "The valence offsets were compared with published measurements on 103 pairs, whatever face was measured, and the conduction offsets on 40, many of them derived from measured gaps. They were 0.91 and 0.93 eV off (root mean square). Half of the valence offsets were within 0.38 eV, but 19 missed by over 1 eV, and the worst by 3.9 eV. Sorted afterwards, those with a face that is said to be made neutral by a partly filled plane, or with a warning of a field, did no better than predicting no change, and those with a gap of over 6 eV were about 1.2 eV off. The work and the dipole are unchecked. About a fifth of the library was added after this comparison: most of its magnets, ordered alloys and semimetals, every crystal of over 24 atoms, and those with Pr, Nd or a noble gas.", "properties": {"valence offset": {"bar": "missed, with a mean error in a change of 0.92 eV, against a bar of 0.35 and 1.76 for predicting no change", "least_change_taken_as_resolved": "0.95 eV"}, "conduction offset": {"bar": "missed, with a mean error in a change of 0.70 eV, against a bar of 0.35 and 1.42 for predicting no change", "least_change_taken_as_resolved": "0.95 eV"}}}, "known_limit": "Our DFT code often warns that a k-mesh, which is shifted off Γ, lacks the crystal's symmetry. For 107 bulk crystals with that warning, the HSE06 gaps were within 0.1 eV of VASP's. Its effect on the slabs is untested.", "warnings": ["Nothing tests how far the two crystals would react in time, or whether this interface could be grown. Other faces, endings or oxygen contents can give very different values."], "substrate": {"formula": "InSbS3", "space_group": "Pnma", "lattice_lengths_A": [9.315, 3.827, 13.332], "face": "(001)", "cells_in_the_ending": 1, "outer_planes_before_relaxing": "S, Sb at 0.8 Å, S at 1.2 Å, In at 2.2 Å", "on_the_relaxed_bare_face": "each element's outermost atom lies at a depth of 0.0 Å for S, 0.9 Å for Sb and 2.0 Å for In", "hse06_gap_eV": 2.15, "r2scan_rvv10_gap_without_spin_orbit_coupling_eV": 1.7, "spin_orbit_coupling_included": true, "bare_ionisation_energy_eV": 6.54, "bare_electron_affinity_eV": 4.39}, "film": {"formula": "Li2PdO2", "space_group": "Immm", "lattice_lengths_A": [2.988, 3.732, 9.159], "face": "(001)", "cells_in_the_ending": 1, "outer_planes_before_relaxing": "Li, O at 0.4 Å, Pd at 1.8 Å", "on_the_relaxed_bare_face": "each element's outermost atom lies at a depth of 0.0 Å for Li, 0.1 Å for O and 1.5 Å for Pd", "note": "The lattice lengths are the unstrained crystal's, and the bare levels the strained film's.", "hse06_gap_eV": 3.25, "r2scan_rvv10_gap_without_spin_orbit_coupling_eV": 1.61, "spin_orbit_coupling_included": true, "bare_ionisation_energy_eV": 5.3, "bare_electron_affinity_eV": 2.05}, "fit": "3 cells of Li₂PdO₂(001) on 1 of InSbS₃(001), with [010] along [010], in 35.6 Å² and 105 atoms; the film is strained by +3.9% and +2.5% in the plane and −2.5% along its normal", "values": {"valence_offset_eV": 0.18, "conduction_offset_eV": 1.27, "work_of_separation_J_per_m2": 0.43, "shortest_distance_across_A": 2.44, "interface_dipole_eV": -1.07, "alignment": "staggered (type II), with the lower conduction edge in InSbS₃ and the higher valence edge in Li₂PdO₂"}, "standard_errors": {}, "definitions": {"valence_offset_eV": "The film's valence edge less the substrate's.", "conduction_offset_eV": "The film's conduction edge less the substrate's.", "work_of_separation_J_per_m2": "The energy to part the interface into two relaxed slabs, with the film still strained.", "shortest_distance_across_A": "The shortest distance between an atom of the substrate and one of the film.", "interface_dipole_eV": "How far joining raises the film's levels against the substrate's, from where a common vacuum level puts them."}, "search": ["the learned potential PET-MAD, with D3's dispersion, relaxed 32 placings, and has a work of separation of 0.57 J/m² for this one", "InSbS₃ ends, before relaxing and in one cell of its face, in S, Sb at 0.8 Å, S at 1.2 Å, In at 2.2 Å", "Li₂PdO₂ ends, before relaxing and in one cell of its face, in Li, O at 0.4 Å, Pd at 1.8 Å"], "other_endings": [], "bonding": "shortest distance across 2.44 Å (Li–S, the film's atom first); contacts within 1.17 times their covalent radii and 0.7 Å of both atoms' shortest: Li–S 5.6 per nm² at 2.44–2.53 Å", "structure": {"cell_A": [[3.827, 0.0, 0.0], [0.0, 9.315, 0.0], [0.0, 0.0, 56.0]], "symbols": "S Sb S In S S In S Sb S S Sb S In S S In S Sb S S Sb S In S S In S Sb S Li O Pd O Li Li O Pd O Li Li O Pd O Li Li O Pd O Li Li O Pd O Li Li O Pd O Li Li O Pd O Li Li O Pd O Li Li O Pd O Li Li O Pd O Li Li O Pd O Li Li O Pd O Li Li O Pd O Li Li O Pd O Li Li O Pd O Li", "substrate_atoms": 30, "positions_from_the_learned_potential_A": [[2.87, 7.65, 7.28], [0.96, 9.11, 8.21], [0.96, 4.52, 8.41], [2.87, 5.96, 9.29], [2.87, 1.45, 9.85], [0.96, 7.77, 10.27], [0.96, 3.29, 10.63], [2.88, 4.71, 11.57], [2.87, 0.22, 12.03], [0.96, 1.77, 12.77], [0.96, 6.43, 13.93], [2.87, 4.9, 14.71], [2.87, 0.03, 15.13], [0.96, 7.91, 16.08], [0.96, 3.18, 16.46], [2.87, 6.14, 16.91], [2.87, 1.4, 17.28], [0.96, 9.28, 18.24], [0.96, 4.42, 18.66], [2.87, 2.89, 19.44], [2.87, 7.54, 20.6], [0.96, 9.1, 21.28], [0.96, 4.65, 21.79], [2.87, 6.05, 22.76], [2.87, 1.52, 23.08], [0.96, 7.89, 23.52], [0.96, 3.32, 23.96], [2.88, 4.75, 24.95], [2.87, 0.14, 25.15], [0.96, 1.64, 25.99], [0.97, 6.35, 48.72], [2.88, 6.36, 48.61], [2.88, 4.81, 47.3], [2.88, 6.36, 45.94], [0.97, 6.36, 45.49], [2.88, 4.81, 44.61], [0.97, 4.81, 44.18], [0.97, 6.36, 42.83], [0.97, 4.81, 41.48], [2.88, 4.81, 41.06], [0.97, 6.36, 40.14], [2.88, 6.36, 39.71], [2.88, 4.81, 38.37], [2.88, 6.36, 37.02], [0.97, 6.36, 36.59], [2.88, 7.91, 35.67], [0.97, 7.91, 35.25], [0.97, 6.36, 33.9], [0.97, 4.81, 32.56], [2.88, 4.81, 32.12], [0.97, 6.36, 31.22], [2.88, 6.37, 30.81], [2.87, 4.82, 29.45], [2.87, 6.37, 28.13], [0.95, 6.31, 27.77], [0.97, 0.14, 48.72], [2.88, 0.15, 48.61], [2.88, 7.92, 47.3], [2.88, 0.15, 45.94], [0.97, 0.15, 45.49], [2.88, 7.91, 44.61], [0.97, 7.92, 44.18], [0.97, 0.15, 42.83], [0.97, 7.91, 41.48], [2.88, 7.91, 41.06], [0.97, 0.15, 40.14], [2.88, 0.15, 39.71], [2.88, 7.91, 38.37], [2.88, 0.15, 37.02], [0.97, 0.15, 36.59], [2.88, 1.7, 35.67], [0.97, 1.7, 35.25], [0.97, 0.15, 33.9], [0.97, 7.92, 32.56], [2.88, 7.91, 32.11], [0.97, 0.14, 31.24], [2.88, 0.15, 30.8], [2.87, 7.9, 29.44], [2.87, 0.12, 28.12], [0.95, 0.26, 28.06], [0.97, 3.25, 48.72], [2.88, 3.26, 48.61], [2.88, 1.71, 47.3], [2.88, 3.26, 45.94], [0.97, 3.26, 45.49], [2.88, 1.7, 44.61], [0.97, 1.71, 44.18], [0.97, 3.26, 42.83], [0.97, 1.7, 41.48], [2.88, 1.7, 41.06], [0.97, 3.26, 40.14], [2.88, 3.26, 39.71], [2.88, 1.7, 38.37], [2.88, 3.26, 37.02], [0.97, 3.26, 36.59], [2.88, 4.81, 35.67], [0.97, 4.81, 35.25], [0.97, 3.26, 33.9], [0.97, 1.7, 32.56], [2.88, 1.7, 32.11], [0.97, 3.25, 31.23], [2.88, 3.25, 30.8], [2.87, 1.71, 29.43], [2.86, 3.28, 28.16], [0.95, 3.24, 27.85]], "relaxed_positions_A": [[2.87, 7.65, 7.28], [0.96, 9.11, 8.21], [0.96, 4.52, 8.41], [2.87, 5.96, 9.29], [2.87, 1.45, 9.85], [0.96, 7.77, 10.27], [0.96, 3.29, 10.63], [2.88, 4.71, 11.57], [2.87, 0.22, 12.03], [0.96, 1.77, 12.77], [0.96, 6.43, 13.93], [2.87, 4.9, 14.71], [2.87, 0.03, 15.13], [0.96, 7.91, 16.08], [0.96, 3.18, 16.46], [2.87, 6.14, 16.91], [2.87, 1.4, 17.28], [0.96, 9.28, 18.24], [0.96, 4.42, 18.66], [2.87, 2.89, 19.44], [2.87, 7.54, 20.6], [0.96, 9.08, 21.36], [0.96, 4.63, 21.77], [2.87, 6.04, 22.76], [2.87, 1.48, 23.18], [0.96, 7.83, 23.55], [0.96, 3.29, 23.94], [2.87, 4.72, 24.94], [2.87, 0.17, 25.35], [0.96, 1.68, 26.06], [0.97, 6.37, 48.71], [2.88, 6.38, 48.6], [2.88, 4.82, 47.29], [2.88, 6.38, 45.93], [0.96, 6.37, 45.48], [2.88, 4.82, 44.59], [0.96, 4.82, 44.16], [0.96, 6.38, 42.82], [0.96, 4.82, 41.47], [2.88, 4.82, 41.04], [0.96, 6.37, 40.13], [2.88, 6.38, 39.7], [2.88, 4.82, 38.35], [2.88, 6.37, 37.0], [0.96, 6.38, 36.58], [2.88, 7.93, 35.66], [0.97, 7.93, 35.24], [0.96, 6.38, 33.89], [0.96, 4.82, 32.54], [2.88, 4.83, 32.11], [0.96, 6.38, 31.21], [2.88, 6.39, 30.79], [2.87, 4.83, 29.43], [2.87, 6.38, 28.1], [0.96, 6.32, 27.79], [0.97, 0.16, 48.71], [2.88, 0.17, 48.6], [2.88, 7.93, 47.29], [2.88, 0.17, 45.93], [0.96, 0.16, 45.48], [2.88, 7.93, 44.59], [0.96, 7.93, 44.16], [0.96, 0.17, 42.82], [0.96, 7.93, 41.47], [2.88, 7.93, 41.04], [0.96, 0.16, 40.13], [2.88, 0.17, 39.7], [2.88, 7.93, 38.35], [2.88, 0.16, 37.0], [0.96, 0.17, 36.58], [2.88, 1.72, 35.66], [0.97, 1.72, 35.24], [0.96, 0.17, 33.89], [0.96, 7.93, 32.54], [2.88, 7.92, 32.1], [0.97, 0.16, 31.24], [2.88, 0.17, 30.76], [2.87, 7.91, 29.41], [2.87, 0.14, 28.06], [0.96, 0.25, 28.15], [0.97, 3.26, 48.71], [2.88, 3.27, 48.6], [2.88, 1.72, 47.29], [2.88, 3.27, 45.93], [0.96, 3.27, 45.48], [2.88, 1.72, 44.59], [0.96, 1.72, 44.16], [0.96, 3.27, 42.82], [0.96, 1.72, 41.47], [2.88, 1.72, 41.04], [0.96, 3.27, 40.13], [2.88, 3.27, 39.7], [2.88, 1.72, 38.35], [2.88, 3.27, 37.0], [0.96, 3.27, 36.58], [2.88, 4.82, 35.66], [0.97, 4.82, 35.24], [0.96, 3.27, 33.89], [0.96, 1.72, 32.54], [2.88, 1.71, 32.1], [0.96, 3.27, 31.22], [2.88, 3.26, 30.78], [2.87, 1.73, 29.4], [2.87, 3.3, 28.13], [0.95, 3.3, 27.9]], "largest_force_eV_per_A": 0.037}, "run_times": ["structure search with the learned potential PET-MAD and D3 (105 atoms): 149 s on 16 vCPUs (Intel Xeon).", "r²SCAN+rVV10 potentials and edges of a bulk crystal in our DFT code, 2 runs (5 to 20 atoms): 7 to 11 s each on 16 vCPUs (Intel Xeon).", "HSE06 band edges of a bulk crystal in our DFT code, 2 runs (5 to 20 atoms): 6 to 15 s each on 16 vCPUs (AMD EPYC).", "r²SCAN+rVV10 relaxation of a slab in our DFT code, 3 runs (30 to 105 atoms): 22 to 335 s each on 16 vCPUs (Intel Xeon).", "r²SCAN+rVV10 single point of a slab in our DFT code, 3 runs (30 to 105 atoms): 17 to 149 s each on 16 vCPUs (Intel Xeon)."]}